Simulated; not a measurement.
{"formula": "InMo6Te6", "space_group": "C2/m", "property": "plasma frequency and Fermi velocity", "method": {"name": "r²SCAN+rVV10", "program": "The DFT code and BoltzTraP2 26.3.1", "known_error": "In our tests on 28 metals, its plasma frequencies missed the measured ones by 13% in the median and were mostly too high, most of all in the magnets Fe and FeSn, at 1.7 and 2.6 times the measured."}, "notes": ["BoltzTraP2 interpolated the bands from 432 irreducible k-points. The sums over the Fermi surface are at 300 K, without spin–orbit coupling. The plasma frequency is Drude's, unscreened. All electrons are taken to have one mean free path λ, which isn't calculated. Correlations that make electrons heavier are left out."], "structure": {"cell": {"a": 17.702, "b": 4.571, "c": 9.209, "beta": 111.66}, "sites": [["In", "2a", 0, 0, 0], ["Mo", "4i", 0.161, 0, 0.3987], ["Mo", "4i", 0.2786, 0, 0.6799], ["Mo", "4i", 0.3133, 0, 0.4244], ["Te", "4i", 0.1157, 0, 0.6589], ["Te", "4i", 0.1936, 0, 0.1191], ["Te", "4i", 0.4442, 0, 0.7165]], "relaxed_in": "r²SCAN+rVV10", "starting_structure": "a guess, made by putting other elements into another crystal's structure, and relaxing or resizing it with learned potentials"}, "values": {"plasma_frequency_eV": 1.38, "rms_fermi_velocity_1e5_m_per_s": 2.14, "resistivity_times_mean_free_path_1e-16_ohm_m2": 61.7, "lowest_plasma_frequency_eV": 0.47, "highest_plasma_frequency_eV": 1.91, "resistivity_times_mean_free_path_along_best_axis_1e-16_ohm_m2": 38.1, "resistivity_times_mean_free_path_along_worst_axis_1e-16_ohm_m2": 399}, "ground_state": {"method": "r²SCAN+rVV10", "program": "dft", "energy_above_hull_meV_per_atom": 15, "magnetic_order": "none"}, "notes_on_the_results": {"notes": ["The plasma frequency is 1.91 eV along b, 1.36 at 14° from the normal to the bc plane and 0.47 at 14° from c, with a root mean square of 1.38. On their own k-mesh, these sums have 0.43 states per eV and atom at the Fermi level.", "The resistivity times λ is 38.1 × 10⁻¹⁶ Ω m² along b, 50.3 at 14° from the normal to the bc plane and 399 at 14° from c, with a harmonic mean of 61.7."]}, "run_times": {"this_property": ["r²SCAN+rVV10 single point with band energies, 5 runs (13 atoms, 144 k-points): from 15 s (bands at 58 k-points) to 32 s (bands at 320 k-points) on 16 vCPUs (AMD EPYC), summing to 2.2 min.", "BoltzTraP2, band interpolation and Boltzmann transport, 3 runs (13 atoms, 4 bands): from 4 s (58 irreducible k-points) to 4 s (432 irreducible k-points) on 4 vCPUs (AMD EPYC), summing to 12 s.", "Together these used 37 vCPU-minutes."]}}